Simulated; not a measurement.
{"material": "Cmc2₁ Rb₂Se₃(010) on Fd-3m Co₃O₄(100)", "family": "junctions of semiconductors and insulators", "design": {"substrate": "Co3O4", "film": "Rb2Se3", "fit": 1}, "method": "One abrupt interface between two stoichiometric slabs in vacuum, at 0 K, with the film strained to the substrate. Indices are on the axes of each space group's standard setting. Each crystal was relaxed beforehand in r²SCAN+rVV10 in VASP. The learned potential PET-MAD ranked its faces and endings, and with D3 chose the arrangement, and but for magnetic metals and some other magnets set the film's thinning and inner displacements and each slab's far face, which DFT holds as they are. r²SCAN+rVV10 in our DFT code (PAW, 480 eV, dipole correction) relaxed up to 6 Å on each side of the interface, and the same atoms of each slab alone, for up to three pairs of endings. The values are those of the pair with the highest work of separation less the cost of its two cuts, which is the potential's less what the bare slabs gain in DFT. Band edges are those of the unstrained bulk crystals in HSE06, plus any spin–orbit shift from r²SCAN in VASP, lined up by the atoms' potentials in each slab's middle, and followed to the interface along any field there.", "check_against_measurements": {"summary": "The valence offsets were compared with published measurements on 103 pairs, whatever face was measured, and the conduction offsets on 40, many of them derived from measured gaps. They were 0.91 and 0.93 eV off (root mean square). Half of the valence offsets were within 0.38 eV, but 19 missed by over 1 eV, and the worst by 3.9 eV. Sorted afterwards, those with a face that is said to be made neutral by a partly filled plane, or with a warning of a field, did no better than predicting no change, and those with a gap of over 6 eV were about 1.2 eV off. The work and the dipole are unchecked. About a fifth of the library was added after this comparison: most of its magnets, ordered alloys and semimetals, every crystal of over 24 atoms, and those with Pr, Nd or a noble gas.", "properties": {"valence offset": {"bar": "missed, with a mean error in a change of 0.92 eV, against a bar of 0.35 and 1.76 for predicting no change", "least_change_taken_as_resolved": "0.95 eV"}, "conduction offset": {"bar": "missed, with a mean error in a change of 0.70 eV, against a bar of 0.35 and 1.42 for predicting no change", "least_change_taken_as_resolved": "0.95 eV"}}}, "known_limit": "Our DFT code often warns that a k-mesh, which is shifted off Γ, lacks the crystal's symmetry. For 107 bulk crystals with that warning, the HSE06 gaps were within 0.1 eV of VASP's. Its effect on the slabs is untested.", "warnings": ["HSE06 can miss a magnet's gap by over 1 eV. It makes those of iron(III)'s and chromium(III)'s oxides too wide, and those of manganese(II)'s compounds too narrow.", "Nothing tests how far the two crystals would react in time, or whether this interface could be grown. Other faces, endings or oxygen contents can give very different values."], "caution": "Some of these results are doubtful; see the notes after them.", "substrate": {"formula": "Co3O4", "space_group": "Fd-3m", "lattice_lengths_A": [8.024, 8.024, 8.024], "face": "(100)", "cells_in_the_ending": 1, "outer_planes_before_relaxing": "CoO₂, Co at 1.1 Å, Co₂O₄ at 2.1 Å (the cut goes through a plane of Co₂O₄, and leaves it partly filled, with CoO₂)", "on_the_relaxed_bare_face": "each element's outermost atom lies at a depth of 0.0 Å for O and 0.3 Å for Co", "space_group_note": "The group is that without the spins. The cell was relaxed in a magnetic order of lower symmetry.", "hse06_gap_eV": 3.2, "r2scan_rvv10_gap_without_spin_orbit_coupling_eV": 1.04, "spin_orbit_coupling_included": false, "bare_ionisation_energy_eV": 7.32, "bare_electron_affinity_eV": 4.12}, "film": {"formula": "Rb2Se3", "space_group": "Cmc2_1", "lattice_lengths_A": [7.808, 10.818, 7.88], "face": "(010)", "cells_in_the_ending": 1, "outer_planes_before_relaxing": "Rb₂, Se₂ at 0.9 Å, Se at 1.5 Å, Se at 2.3 Å", "on_the_relaxed_bare_face": "each element's outermost atom lies at a depth of 0.0 Å for Rb and 0.7 Å for Se", "note": "The lattice lengths are the unstrained crystal's, and the bare levels the strained film's.", "hse06_gap_eV": 1.54, "r2scan_rvv10_gap_without_spin_orbit_coupling_eV": 0.94, "spin_orbit_coupling_included": true, "bare_ionisation_energy_eV": 3.7, "bare_electron_affinity_eV": 2.15}, "fit": "1 cell of Rb₂Se₃(010) on 2 of Co₃O₄(100), with [001] along [001], in 64.4 Å² and 204 atoms; the film is strained by +2.8% and +1.8% in the plane and −1.5% along its normal", "values": {"valence_offset_eV": 0.38, "conduction_offset_eV": -1.27, "work_of_separation_J_per_m2": 0.94, "shortest_distance_across_A": 2.36, "interface_dipole_eV": -3.24, "alignment": "straddling (type I), with the lower conduction edge in Rb₂Se₃ and the higher valence edge in Rb₂Se₃"}, "standard_errors": {}, "definitions": {"valence_offset_eV": "The film's valence edge less the substrate's.", "conduction_offset_eV": "The film's conduction edge less the substrate's.", "work_of_separation_J_per_m2": "The energy to part the interface into two relaxed slabs, with the film still strained.", "shortest_distance_across_A": "The shortest distance between an atom of the substrate and one of the film.", "interface_dipole_eV": "How far joining raises the film's levels against the substrate's, from where a common vacuum level puts them."}, "search": ["the learned potential PET-MAD, with D3's dispersion, relaxed 64 placings, and has a work of separation of 1.25 J/m² for this one", "Co₃O₄ ends, before relaxing and in one cell of its face, in CoO₂, Co at 1.1 Å, Co₂O₄ at 2.1 Å (the cut goes through a plane of Co₂O₄, and leaves it partly filled, with CoO₂)", "Rb₂Se₃ ends, before relaxing and in one cell of its face, in Rb₂, Se₂ at 0.9 Å, Se at 1.5 Å, Se at 2.3 Å", "the potential has no spin, and was given Ni in place of Co", "in the search, magnetic Co₃O₄ kept its bulk's structure throughout"], "other_endings": [], "bonding": "shortest distance across 2.36 Å (Se–Co, the film's atom first); contacts within 1.17 times their covalent radii and 0.7 Å of both atoms' shortest: Se–Co 4.7 per nm² at 2.36–2.52 Å, Rb–O 7.8 per nm² at 2.61–3.15 Å, Rb–Co 3.1 per nm² at 3.04–3.20 Å", "magnetism": ["bulk Co₃O₄ is antiferromagnetic, with 2.5 µB on Co, which came lowest from 2 collinear starts in VASP's r²SCAN before it was relaxed, by 16 meV for each magnetic atom; longer and non-collinear orders weren't tried, and the real crystal's may differ", "in our DFT code's spheres, which differ from VASP's, its magnetic atoms nearest the interface have 2.1 to 2.4 µB on Co, against 2.3 µB on Co at the bare face; inside the slab they have 2.3 µB on Co", "Co₃O₄'s cells are counted as magnetic ones, and its slab's moments needn't cancel", "with spins started as in the bulk, the joined cell has −4.0 µB, and its parts −6.0"], "moments_of_the_structures_atoms_bohr_magnetons": [-0.51, 0.7, 0.01, -2.51, 0.11, -0.02, -0.04, -0.02, -0.09, -0.07, 2.3, -0.06, -0.06, -0.0, -0.0, 0.04, 0.04, -2.34, 0.05, 0.05, -0.0, -0.0, -0.05, -0.05, 2.33, -0.05, -0.05, -0.0, -0.0, 0.05, 0.05, -2.33, 0.05, 0.05, -0.0, -0.0, -0.05, -0.05, 2.33, -0.05, -0.05, 0.0, -0.0, 0.05, 0.05, -2.33, 0.05, 0.05, -0.0, -0.0, -0.05, -0.05, 2.33, -0.05, -0.05, -0.0, -0.0, 0.05, 0.05, -2.33, 0.05, 0.04, -0.02, -0.02, -0.06, -0.06, 2.31, -0.04, -0.06, -0.06, -0.08, 0.02, 0.15, -2.12, 0.03, 0.34, -0.01, -0.51, 0.7, 0.01, -2.51, 0.11, -0.02, -0.04, -0.02, -0.09, -0.07, 2.3, -0.06, -0.06, -0.0, -0.0, 0.04, 0.04, -2.34, 0.05, 0.05, -0.0, -0.0, -0.05, -0.05, 2.33, -0.05, -0.05, -0.0, -0.0, 0.05, 0.05, -2.33, 0.05, 0.05, -0.0, -0.0, -0.05, -0.05, 2.33, -0.05, -0.05, 0.0, 0.0, 0.05, 0.05, -2.33, 0.05, 0.05, 0.0, -0.0, -0.05, -0.05, 2.33, -0.05, -0.05, -0.0, -0.0, 0.05, 0.05, -2.33, 0.05, 0.05, 0.0, -0.0, -0.03, -0.05, 2.28, -0.05, -0.07, 0.03, 0.04, 0.06, -0.01, -2.36, 0.16, 1.46, -0.25, 0.0, 0.0, 0.0, -0.0, -0.0, -0.0, 0.0, 0.0, -0.0, 0.0, -0.0, 0.0, 0.0, 0.0, 0.0, -0.0, -0.0, 0.0, -0.0, -0.0, -0.0, -0.0, -0.0, -0.0, -0.0, -0.0, -0.0, -0.0, -0.0, -0.0, -0.0, -0.0, -0.0, -0.0, -0.0, -0.0, -0.0, -0.0, 0.0, -0.0, -0.0, -0.0, -0.01, 0.0, -0.01, -0.03, -0.05, -0.02, 0.0, -0.0], "structure": {"cell_A": [[5.674, 5.674, 0.0], [-5.674, 5.674, 0.0], [0.0, 0.0, 61.44]], "symbols": "O Co O Co O O Co Co O O Co O O Co Co O O Co O O Co Co O O Co O O Co Co O O Co O O Co Co O O Co O O Co Co O O Co O O Co Co O O Co O O Co Co O O Co O O Co Co O O Co O O Co Co O O Co O Co O O Co O Co O O Co Co O O Co O O Co Co O O Co O O Co Co O O Co O O Co Co O O Co O O Co Co O O Co O O Co Co O O Co O O Co Co O O Co O O Co Co O O Co O O Co Co O O Co O O Co Co O O Co O Co O Rb Rb Se Se Se Se Se Se Rb Rb Rb Rb Se Se Se Se Se Se Rb Rb Rb Rb Se Se Se Se Se Se Rb Rb Rb Rb Se Se Se Se Se Se Rb Rb Rb Rb Se Se Se Se Se Se Rb Rb", "substrate_atoms": 154, "positions_from_the_learned_potential_A": [[4.11, 5.67, 6.74], [-2.84, 7.09, 6.85], [1.56, 2.84, 6.95], [-0.0, 5.67, 7.85], [2.84, 4.11, 8.75], [-2.84, 7.24, 8.75], [1.42, 2.84, 8.85], [-1.42, 8.51, 8.85], [-0.0, 1.56, 8.96], [-0.0, 4.11, 8.96], [2.84, 5.67, 9.86], [-1.27, 8.51, 10.75], [1.27, 2.84, 10.75], [0.0, 4.26, 10.86], [-0.0, 7.09, 10.86], [1.27, 5.67, 10.96], [4.4, 5.67, 10.96], [2.84, 2.84, 11.86], [0.0, 1.27, 12.76], [0.0, 4.4, 12.76], [-1.42, 5.67, 12.86], [-4.26, 5.67, 12.86], [2.84, 4.4, 12.97], [-2.84, 6.95, 12.97], [0.0, 2.84, 13.87], [-4.11, 5.67, 14.77], [-1.56, 5.67, 14.77], [-2.84, 7.09, 14.87], [2.84, 4.26, 14.87], [-1.56, 8.51, 14.97], [1.56, 2.84, 14.97], [-0.0, 5.67, 15.87], [2.84, 4.11, 16.77], [-2.84, 7.24, 16.77], [1.42, 2.84, 16.88], [-1.42, 8.51, 16.88], [0.0, 1.56, 16.98], [0.0, 4.11, 16.98], [-2.84, 5.67, 17.88], [-1.27, 8.51, 18.78], [1.27, 2.84, 18.78], [-0.0, 4.26, 18.88], [-0.0, 1.42, 18.88], [-4.4, 5.67, 18.99], [-1.27, 5.67, 18.99], [2.84, 2.84, 19.88], [0.0, 1.27, 20.78], [0.0, 4.4, 20.78], [-1.42, 5.67, 20.89], [-4.26, 5.67, 20.89], [2.84, 4.4, 20.99], [-2.84, 6.95, 20.99], [0.0, 2.84, 21.89], [-4.11, 5.67, 22.79], [4.11, 5.67, 22.79], [-2.84, 7.09, 22.89], [2.84, 4.26, 22.89], [-1.56, 8.51, 23.0], [1.56, 2.84, 23.0], [0.0, 0.0, 23.9], [2.84, 4.11, 24.8], [-2.84, 7.24, 24.8], [1.42, 2.84, 24.9], [-1.42, 8.51, 24.9], [0.0, 1.56, 25.0], [0.0, 4.11, 25.0], [2.84, 5.67, 25.9], [-1.27, 8.51, 26.8], [1.27, 2.84, 26.8], [-0.0, 4.26, 26.91], [0.0, 1.42, 26.91], [1.27, 5.67, 27.01], [4.4, 5.67, 27.01], [2.84, 2.84, 27.91], [0.0, 4.4, 28.81], [1.42, 5.67, 28.91], [-2.84, 6.95, 29.02], [-1.56, 5.67, 6.74], [2.84, 7.09, 6.85], [1.56, 8.51, 6.95], [-0.0, 11.35, 7.85], [-2.84, 4.11, 8.75], [2.84, 7.24, 8.75], [1.42, 8.51, 8.85], [-1.42, 2.84, 8.85], [-0.0, 7.24, 8.96], [-0.0, 9.78, 8.96], [-2.84, 5.67, 9.86], [-1.27, 2.84, 10.75], [1.27, 8.51, 10.75], [0.0, 9.93, 10.86], [-0.0, 1.42, 10.86], [-4.4, 5.67, 10.96], [-1.27, 5.67, 10.96], [2.84, 8.51, 11.86], [0.0, 6.95, 12.76], [0.0, 10.08, 12.76], [4.26, 5.67, 12.86], [1.42, 5.67, 12.86], [-2.84, 4.4, 12.97], [2.84, 6.95, 12.97], [0.0, 8.51, 13.87], [1.56, 5.67, 14.77], [4.11, 5.67, 14.77], [2.84, 7.09, 14.87], [-2.84, 4.26, 14.87], [-1.56, 2.84, 14.97], [1.56, 8.51, 14.97], [5.67, 5.67, 15.87], [-2.84, 4.11, 16.77], [2.84, 7.24, 16.77], [1.42, 8.51, 16.88], [-1.42, 2.84, 16.88], [0.0, 7.24, 16.98], [0.0, 9.78, 16.98], [2.84, 5.67, 17.88], [-1.27, 2.84, 18.78], [1.27, 8.51, 18.78], [-0.0, 9.93, 18.88], [-0.0, 7.09, 18.88], [1.27, 5.67, 18.99], [4.4, 5.67, 18.99], [2.84, 8.51, 19.88], [0.0, 6.95, 20.78], [0.0, 10.08, 20.78], [4.26, 5.67, 20.89], [1.42, 5.67, 20.89], [-2.84, 4.4, 20.99], [2.84, 6.95, 20.99], [0.0, 8.51, 21.89], [1.56, 5.67, 22.79], [-1.56, 5.67, 22.79], [2.84, 7.09, 22.89], [-2.84, 4.26, 22.89], [-1.56, 2.84, 23.0], [1.56, 8.51, 23.0], [0.0, 5.67, 23.9], [-2.84, 4.11, 24.8], [2.84, 7.24, 24.8], [1.42, 8.51, 24.9], [-1.42, 2.84, 24.9], [0.0, 7.24, 25.0], [0.0, 9.78, 25.0], [-2.84, 5.67, 25.9], [-1.27, 2.84, 26.8], [1.27, 8.51, 26.8], [0.0, 9.93, 26.91], [-0.0, 7.09, 26.91], [-4.4, 5.67, 27.01], [-1.27, 5.67, 27.01], [2.84, 8.51, 27.91], [0.0, 10.08, 28.81], [-4.26, 5.67, 28.91], [2.84, 6.95, 29.02], [-0.73, 8.77, 54.7], [-1.65, 2.17, 54.58], [-1.03, 5.47, 53.96], [1.64, 2.8, 53.95], [1.27, 5.11, 53.48], [-4.39, 5.11, 52.69], [1.66, 8.48, 52.17], [4.65, 5.48, 52.16], [-1.84, 7.64, 51.39], [-0.56, 3.26, 51.13], [2.25, 6.08, 49.56], [-4.65, 4.85, 49.3], [1.84, 2.64, 48.62], [-1.2, 5.64, 48.62], [-1.54, 7.95, 48.09], [-1.53, 2.28, 47.31], [4.48, 5.64, 46.79], [1.84, 8.31, 46.78], [1.02, 4.85, 46.1], [-3.42, 6.08, 45.84], [-0.59, 8.92, 44.23], [-1.81, 2.01, 43.97], [-1.0, 5.48, 43.3], [1.64, 2.8, 43.29], [1.3, 5.11, 42.76], [-4.37, 5.11, 41.98], [1.64, 8.48, 41.46], [4.68, 5.48, 41.45], [-1.82, 7.69, 40.77], [-0.59, 3.24, 40.51], [2.25, 6.08, 38.9], [-4.65, 4.85, 38.64], [1.84, 2.64, 37.97], [-1.2, 5.64, 37.96], [-1.54, 7.95, 37.43], [-1.53, 2.28, 36.66], [4.48, 5.64, 36.13], [1.84, 8.31, 36.12], [1.02, 4.85, 35.45], [-3.42, 6.08, 35.18], [-0.75, 8.5, 34.09], [-1.87, 2.24, 33.27], [-0.57, 5.59, 32.29], [2.12, 3.33, 32.3], [1.62, 5.47, 31.41], [-3.67, 5.32, 31.06], [2.35, 8.62, 30.2], [0.16, 11.06, 32.49], [-0.95, 8.23, 30.4], [-0.19, 2.21, 30.15]], "relaxed_positions_A": [[4.11, 5.67, 6.74], [-2.84, 7.09, 6.85], [1.56, 2.84, 6.95], [0.0, 5.67, 7.85], [2.84, 4.11, 8.75], [-2.84, 7.24, 8.75], [1.42, 2.84, 8.85], [-1.42, 8.51, 8.85], [0.0, 1.56, 8.96], [0.0, 4.11, 8.96], [2.84, 5.67, 9.86], [-1.27, 8.51, 10.75], [1.27, 2.84, 10.75], [0.0, 4.26, 10.86], [0.0, 7.09, 10.86], [1.27, 5.67, 10.96], [4.4, 5.67, 10.96], [2.84, 2.84, 11.86], [0.0, 1.27, 12.76], [0.0, 4.4, 12.76], [-1.42, 5.67, 12.86], [-4.26, 5.67, 12.86], [2.84, 4.4, 12.97], [-2.84, 6.95, 12.97], [0.0, 2.84, 13.87], [-4.11, 5.67, 14.77], [-1.56, 5.67, 14.77], [-2.84, 7.09, 14.87], [2.84, 4.26, 14.87], [-1.56, 8.51, 14.97], [1.56, 2.84, 14.97], [0.0, 5.67, 15.87], [2.84, 4.11, 16.77], [-2.84, 7.24, 16.77], [1.42, 2.84, 16.88], [-1.42, 8.51, 16.88], [0.0, 1.56, 16.98], [0.0, 4.11, 16.98], [-2.84, 5.67, 17.88], [-1.27, 8.51, 18.78], [1.27, 2.84, 18.78], [0.0, 4.26, 18.88], [0.0, 1.42, 18.88], [-4.4, 5.67, 18.99], [-1.27, 5.67, 18.99], [2.84, 2.84, 19.88], [0.0, 1.27, 20.78], [0.0, 4.4, 20.78], [-1.42, 5.67, 20.89], [-4.26, 5.67, 20.89], [2.84, 4.4, 20.99], [-2.84, 6.95, 20.99], [0.0, 2.84, 21.89], [-4.11, 5.67, 22.79], [4.11, 5.67, 22.79], [-2.84, 7.09, 22.89], [2.84, 4.26, 22.89], [-1.56, 8.51, 23.0], [1.56, 2.84, 23.0], [-0.0, -0.03, 23.89], [2.83, 4.1, 24.79], [-2.84, 7.24, 24.8], [1.4, 2.84, 24.88], [-1.41, 8.51, 24.89], [-0.01, 1.59, 24.93], [-0.04, 4.1, 25.01], [2.87, 5.65, 25.95], [-1.22, 8.52, 26.83], [1.21, 2.84, 26.76], [-0.03, 4.26, 26.97], [-0.03, 1.37, 26.79], [1.28, 5.64, 27.05], [4.5, 5.66, 26.85], [2.81, 2.54, 27.64], [0.21, 4.3, 28.78], [1.55, 5.38, 28.95], [-3.26, 7.16, 29.01], [-1.56, 5.67, 6.74], [2.84, 7.09, 6.85], [1.56, 8.51, 6.95], [0.0, 11.35, 7.85], [-2.84, 4.11, 8.75], [2.84, 7.24, 8.75], [1.42, 8.51, 8.85], [-1.42, 2.84, 8.85], [0.0, 7.24, 8.96], [0.0, 9.78, 8.96], [-2.84, 5.67, 9.86], [-1.27, 2.84, 10.75], [1.27, 8.51, 10.75], [0.0, 9.93, 10.86], [0.0, 1.42, 10.86], [-4.4, 5.67, 10.96], [-1.27, 5.67, 10.96], [2.84, 8.51, 11.86], [0.0, 6.95, 12.76], [0.0, 10.08, 12.76], [4.26, 5.67, 12.86], [1.42, 5.67, 12.86], [-2.84, 4.4, 12.97], [2.84, 6.95, 12.97], [0.0, 8.51, 13.87], [1.56, 5.67, 14.77], [4.11, 5.67, 14.77], [2.84, 7.09, 14.87], [-2.84, 4.26, 14.87], [-1.56, 2.84, 14.97], [1.56, 8.51, 14.97], [5.67, 5.67, 15.87], [-2.84, 4.11, 16.77], [2.84, 7.24, 16.77], [1.42, 8.51, 16.88], [-1.42, 2.84, 16.88], [0.0, 7.24, 16.98], [0.0, 9.78, 16.98], [2.84, 5.67, 17.88], [-1.27, 2.84, 18.78], [1.27, 8.51, 18.78], [0.0, 9.93, 18.88], [0.0, 7.09, 18.88], [1.27, 5.67, 18.99], [4.4, 5.67, 18.99], [2.84, 8.51, 19.88], [0.0, 6.95, 20.78], [0.0, 10.08, 20.78], [4.26, 5.67, 20.89], [1.42, 5.67, 20.89], [-2.84, 4.4, 20.99], [2.84, 6.95, 20.99], [0.0, 8.51, 21.89], [1.56, 5.67, 22.79], [-1.56, 5.67, 22.79], [2.84, 7.09, 22.89], [-2.84, 4.26, 22.89], [-1.56, 2.84, 23.0], [1.56, 8.51, 23.0], [0.0, 5.65, 23.9], [-2.84, 4.1, 24.79], [2.83, 7.22, 24.79], [1.43, 8.5, 24.9], [-1.44, 2.83, 24.9], [0.01, 7.25, 24.97], [0.02, 9.76, 24.99], [-2.74, 5.66, 25.92], [-1.33, 2.79, 26.86], [1.33, 8.47, 26.82], [0.05, 9.95, 26.91], [0.03, 7.04, 26.86], [-4.38, 5.72, 26.9], [-1.2, 5.71, 26.98], [2.78, 8.04, 28.0], [0.26, 10.14, 28.73], [-4.15, 5.66, 28.8], [2.9, 6.47, 28.95], [-0.65, 8.64, 54.64], [-1.56, 2.05, 54.53], [-0.95, 5.35, 53.9], [1.72, 2.68, 53.89], [1.35, 4.99, 53.42], [-4.31, 4.99, 52.63], [1.74, 8.36, 52.11], [4.73, 5.36, 52.11], [-1.76, 7.52, 51.34], [-0.48, 3.14, 51.07], [2.33, 5.96, 49.5], [-4.57, 4.73, 49.24], [1.92, 2.52, 48.57], [-1.12, 5.52, 48.56], [-1.46, 7.83, 48.03], [-1.45, 2.16, 47.25], [4.56, 5.52, 46.73], [1.92, 8.19, 46.72], [1.1, 4.73, 46.04], [-3.34, 5.95, 45.78], [-0.51, 8.8, 44.17], [-1.73, 1.89, 43.92], [-0.92, 5.36, 43.24], [1.72, 2.68, 43.23], [1.38, 4.99, 42.7], [-4.29, 4.99, 41.93], [1.72, 8.35, 41.4], [4.76, 5.36, 41.39], [-1.73, 7.57, 40.72], [-0.51, 3.12, 40.45], [2.33, 5.96, 38.85], [-4.57, 4.73, 38.59], [1.92, 2.52, 37.91], [-1.12, 5.52, 37.9], [-1.46, 7.83, 37.38], [-1.45, 2.16, 36.6], [4.56, 5.52, 36.07], [1.92, 8.19, 36.06], [1.1, 4.73, 35.39], [-3.34, 5.95, 35.13], [-0.64, 8.35, 34.02], [-1.7, 2.13, 33.27], [-0.49, 5.5, 32.16], [2.08, 3.03, 32.44], [1.75, 5.2, 31.46], [-3.54, 5.14, 31.01], [2.37, 8.53, 30.42], [0.26, 10.92, 32.42], [-0.99, 8.3, 30.23], [-0.18, 2.11, 30.16]], "largest_force_eV_per_A": 0.07}, "notes_on_the_results": {"warnings": ["Alone, the slab of Co₃O₄ has states deep in its gap, as a face that isn't fully reconstructed does. Its bare levels, the dipole and the work may therefore be far from a real surface's, and so may the line-up where the crystals hardly bond.", "The joined cell has rearranged, moving an atom of Se in Rb₂Se₃ by 2.1 Å, and another search could end elsewhere."]}, "run_times": ["structure search with the learned potential PET-MAD and D3 (204 atoms): 758 s on 16 vCPUs (AMD EPYC).", "r²SCAN+rVV10 potentials and edges of a bulk crystal in our DFT code, 2 runs (10 to 14 atoms): 10 to 15 s each on 16 vCPUs (AMD EPYC).", "HSE06 band edges of a bulk crystal in our DFT code, 2 runs (10 to 14 atoms): 28 to 31 s each on 16 vCPUs (AMD EPYC).", "r²SCAN+rVV10 relaxation of a slab in our DFT code, 5 runs (50 to 204 atoms): 71 to 4,303 s each on 16 vCPUs (AMD EPYC, Intel Xeon).", "r²SCAN+rVV10 single point of a slab in our DFT code, 3 runs (50 to 204 atoms): 24 to 985 s each on 16 vCPUs (AMD EPYC, Intel Xeon)."]}